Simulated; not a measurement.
{"formula": "Sc3Ni2Ag", "space_group": "P4/mmm", "property": "orbital make-up of the electronic states", "method": {"name": "r²SCAN, with Löwdin's projections of the states", "program": "our DFT code", "known_error": "In our tests on 61 crystals, our DFT code and VASP agreed within 0.05 eV on a centre and 1 point on a share nine times in ten, but another choice of orbitals often changes a share by 10 to 60% of itself, and typically moves a centre by 0.1 eV, or by 0.3 for an early metal's d and 0.7 for a metal's p."}, "notes": ["Our DFT code projects the states on free atoms' orbitals, made orthogonal by Löwdin's method, and our own script averages over energy, so counts and shares are approximate.", "A shell's centre is the mean energy of the middle 80% of its filled states, over all its element's atoms, and its marks are the means around their 10% and 90% points. Its count includes its share of the bonds, so a formally empty shell has one too.", "Energies are from the Fermi level, and states are counted down to −12 eV, or −17 for Sc 3d. A shell may have gaps between its marks, so its centre is a mean and needn't be a level. Weight in a distant band can pull a mark far out, and the centre too.", "Densities of states are of both spins, and are converged to about 5%, except beside narrow peaks and in dips. Those at the Fermi level are averaged over about 0.1 eV, so beside a steep edge they take in its tail.", "The rest of the states lies in shells that aren't named, such as most elements' outer s, or in no orbital, as between the atoms. Most metals' empty p shells aren't projected on, so their neighbours' counts and shares take in part of that weight.", "The d shell of Sc is wide enough to take in part of the neighbours' states, so its weight in the filled states and at the Fermi level can be too high."], "structure": {"cell": {"a": 3.187, "c": 10.048}, "sites": [["Sc", "1a", 0, 0, 0], ["Sc", "2g", 0, 0, 0.3077], ["Ni", "2h", 0.5, 0.5, 0.1559], ["Ag", "1d", 0.5, 0.5, 0.5]], "relaxed_in": "r²SCAN", "starting_structure": "a guess, made by putting other elements into another crystal's structure, and relaxing or resizing it with learned potentials"}, "values": {"filled_shells": {"Sc 3d": {"electrons_per_atom": 1.9, "centre_eV": -2.02, "lower_mark_eV": -4.2, "upper_mark_eV": -0.3}, "Ni 3d": {"electrons_per_atom": 8.9, "centre_eV": -2.13, "lower_mark_eV": -2.8, "upper_mark_eV": -1.3}, "Ag 4d": {"electrons_per_atom": 9.7, "centre_eV": -5.37, "lower_mark_eV": -5.9, "upper_mark_eV": -4.6}}, "states_at_the_fermi_level_per_eV_per_atom": 0.67, "mean_states_per_eV_per_atom_in_ranges_from_the_fermi_level": {"−1.5 to 0 eV": 0.6, "−0.3 to 0 eV": 0.65, "0 to 0.3 eV": 0.67, "0 to 1.5 eV": 0.99}, "shares_at_the_fermi_level_percent": {"Sc 3d": 48, "Ni 3d": 22, "Ag 4d": 1, "the rest": 28}, "states_at_the_fermi_level_per_eV_per_atom_of_its_element": {"Sc 3d": 0.65, "Ni 3d": 0.45, "Ag 4d": 0.055}}, "ground_state": {"method": "r²SCAN", "program": "our DFT code", "energy_above_hull_meV_per_atom": 0, "magnetic_order": "none"}, "notes_on_the_results": {"notes": ["Within 1.5 eV of the Fermi level the density of states, per eV and atom and averaged over about 0.1 eV, is highest (1.68) at +1.00 eV. It stays above half of that from +0.58 to +1.28 eV. Within 1.5 eV of the Fermi level it is lowest (0.33) at −1.00 eV."]}, "run_times": {"this_property": ["Our DFT code, r²SCAN single point with density of states (6 atoms, 484 k-points, 3,087-point k-mesh for the density of states): 30 s on 4 vCPUs (AMD EPYC)."]}}